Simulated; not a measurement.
{"series": "Adsorption of CF2 on anatase TiO₂(001)", "what_changes": "how the surface is ended", "about": "These values are gathered from the members' own records, and the series may have further members that aren't given here. A pair of members is compared in the methods that have both. The methods disagree on it if two put it in opposite orders, each by more than any stated margin, and it's otherwise too close to tell if one is within that margin. Signs are counted likewise. A percentage is null where the mean size is within the margin. Agreement between methods doesn't show that they're right.", "quantities": [{"quantity": "adsorption energy, in eV", "methods_and_checks": ["Plane-wave PAW DFT, with one adsorbate in a periodic slab's cell. A learned potential proposed the poses, r²SCAN+rVV10 relaxed the best, and the other functionals took its lowest structure, which they relaxed again on metals and left as it was elsewhere, so another form may be lower in them. Each value is for the lowest structure found in which the adsorbate stays whole, counted from the clean slab and the free adsorbate, and is negative for binding. A member that reacted in every start, or in effect in its lowest structure, is missing. Reactions weren't searched for and no barrier was calculated, so a member with no remark on a lower product may be only metastable too. Members can also differ in their cell, as each one's coverage shows, and unlike surfaces in their slab's thickness and in how fully they're ended."], "members": [{"member": "bare anatase TiO₂(001)", "note": "0.8 per nm²; C bonded to the surface's Ti at 2.20 Å, with 1 Ti–O bond of the slab opened; counted from a metastable form of the clean slab; the search also met a lower product of a reaction, at -3.68 eV in r²SCAN+rVV10; its class is unchecked against measurements", "r²SCAN+rVV10": -2.94, "rev-vdW-DF2": -2.65, "RPBE-D3": -2.36, "HSE06-D3": -3.01, "ωB97M-V": -2.66}, {"member": "fluorinated anatase TiO₂(001), with 4.7 terminal F per nm²", "note": "0.8 per nm²; C bonded to the surface's Ti at 2.07 Å; the search also met a lower product of a reaction, at -2.18 eV in r²SCAN+rVV10; its class is unchecked against measurements; its own record has a doubt", "r²SCAN+rVV10": -1.31, "rev-vdW-DF2": -1.04, "RPBE-D3": -0.73, "HSE06-D3": -1.18, "ωB97M-V": -1.11}, {"member": "hydroxylated anatase TiO₂(001), with 4.7 terminal OH per nm²", "note": "0.8 per nm²; C bonded to the surface's O at 1.36 Å, with 2 O–H bonds of the slab opened; this state may have a partly filled band, so its energy may depend more than usual on the coverage; its class is unchecked against measurements; its own record has a doubt", "r²SCAN+rVV10": -1.55, "rev-vdW-DF2": -1.47, "RPBE-D3": -1.08, "HSE06-D3": -0.98}], "agreement": {"margin": 0.05, "all methods": {"on_each_member's_sign": {"agree": 3, "disagree": 0}, "on_each_pair's_order": {"agree": 2, "disagree": 1}}, "rev-vdW-DF2 against r²SCAN+rVV10": {"on_each_member's_sign": {"agree": 3, "disagree": 0}, "on_each_pair's_order": {"agree": 3, "disagree": 0}, "mean_difference": 0.213, "mean_absolute_difference_as_percent_of_the_mean_size": 11.0, "mean_absolute_difference_in_changes_between_members_as_percent_of_their_mean_size": 12.9}, "RPBE-D3 against r²SCAN+rVV10": {"on_each_member's_sign": {"agree": 3, "disagree": 0}, "on_each_pair's_order": {"agree": 3, "disagree": 0}, "mean_difference": 0.543, "mean_absolute_difference_as_percent_of_the_mean_size": 28.1, "mean_absolute_difference_in_changes_between_members_as_percent_of_their_mean_size": 6.7}, "HSE06-D3 against r²SCAN+rVV10": {"on_each_member's_sign": {"agree": 3, "disagree": 0}, "on_each_pair's_order": {"agree": 2, "disagree": 1}, "mean_difference": 0.21, "mean_absolute_difference_as_percent_of_the_mean_size": 13.3, "mean_absolute_difference_in_changes_between_members_as_percent_of_their_mean_size": 39.3}, "ωB97M-V against r²SCAN+rVV10": {"on_each_member's_sign": {"agree": 2, "disagree": 0}, "on_each_pair's_order": {"agree": 1, "disagree": 0}, "mean_difference": 0.24, "mean_absolute_difference_as_percent_of_the_mean_size": 11.3, "mean_absolute_difference_in_changes_between_members_as_percent_of_their_mean_size": 4.9}}}]}